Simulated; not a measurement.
{"formula": "K5AtO6", "space_group": "C2/m", "property": "effective masses", "method": {"name": "r²SCAN without spin–orbit coupling or phonons, as the bare bands' conductivity masses, averaged over each edge's carriers at 300 K", "program": "The DFT code and BoltzTraP2 26.3.1"}, "notes": ["A carrier's mass is the harmonic mean over directions.", "The distance to the next band is the least at one k-point, among the states within 0.1 eV of the edge.", "Spin–orbit coupling on its heavy atoms can change the masses markedly.", "Coordinates of k are in the reciprocal axes of the conventional cell.", "The remaining notes are on the crystal's structure and ground state.", "Nearly all the compounds of At from which the hull is built are copies of like elements' compounds, so a missing competing phase is likelier than usual.", "Spin–orbit coupling, left out unless a result names it, is strong in At. In our r²SCAN tests it raised four astatides' formation energies by 0.2 eV per At atom, lowered KAtF₄'s by as much, and narrowed the astatides' gaps by up to 0.9 eV.", "The gap in r²SCAN is typically 20 to 30% too narrow, by our tests."], "caution": "Some of these results are doubtful; see the notes after them.", "structure": {"cell": {"a": 6.541, "b": 11.118, "c": 6.343, "beta": 110.95}, "sites": [["K", "2a", 0, 0, 0], ["K", "4g", 0, 0.3294, 0], ["K", "4h", 0, 0.1655, 0.5], ["At", "2d", 0, 0.5, 0.5], ["O", "4i", 0.3147, 0, 0.6946], ["O", "8j", 0.1938, 0.3713, 0.7001]], "relaxed_in": "r²SCAN", "starting_structure": "a guess, made by putting other elements into another crystal's structure, with its cell estimated from like compounds, by learned potentials and a fit to DFT's volumes"}, "values": {"electron_mass_mₑ": 0.8, "electron_masses_by_direction_mₑ": {"at 12° from the normal to the ab plane": 0.69, "along b": 0.86, "at 12° from a": 0.88}, "electron_density_of_states_mass_mₑ": 0.76, "effective_density_of_conduction_states_at_300_K_per_cm3": 1.7e+19, "conduction_bottom_at": "Γ", "distance_to_the_next_conduction_band_eV": 3.82, "hole_mass_mₑ": 12, "hole_masses_by_direction_mₑ": {"along [10−1]": 8.5, "along [101]": 11, "along b": 24}, "hole_density_of_states_mass_mₑ": 19, "effective_density_of_valence_states_at_300_K_per_cm3": 2e+21, "valence_top_at": "zone-boundary point k = (0.5, 0.5, −0.5)", "distance_to_the_next_valence_band_eV": 0.0}, "ground_state": {"method": "r²SCAN", "program": "dft", "energy_above_hull_meV_per_atom": 0, "magnetic_order": "none"}, "notes_on_the_results": {"notes": ["The gap of these bands, 1.51 eV, is well under HSE06's with spin–orbit coupling, 2.65, so their edges may be other states than the real ones, or have other shapes."], "on_the_method": {"known_error": "We have no test on bands as narrow as its holes', whose masses depend strongly on the functional, and whose real carriers often hop as small polarons."}}, "run_times": {"this_property": ["r²SCAN single point with band energies, 5 runs (12 atoms, 40 k-points): from 9 s (bands at 88 k-points) to 22 s (bands at 301 k-points) on 16 vCPUs (Intel Xeon), summing to 80 s.", "BoltzTraP2, band interpolation and Boltzmann transport (12 atoms, 4 bands, 459 irreducible k-points): 8 s on 4 vCPUs (Intel Xeon).", "Together these used 22 vCPU-minutes."]}}